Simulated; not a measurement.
{"formula": "Pd13Al5", "space_group": "C2/m", "property": "Bader charges", "method": {"name": "r²SCAN, with Bader's analysis of the density", "program": "our DFT code", "known_error": "In our tests on over 100 crystals, our DFT code's and VASP's mean charges of an element differed by 0.01 e in the median, and by about 0.3 e at most, in perchlorates, where our DFT code's match a calculation with all the electrons."}, "notes": ["Sites are numbered by element in the order of the structure's list, and are given only where an element's atoms differ by 0.05 e or more.", "A Bader charge is not an oxidation state: in a salt it's usually smaller, and in an alloy it also counts how the atoms share the space.", "Our own script averages the atoms' charges, and gives any maximum of the density on a bond between two like atoms of a non-metal or metalloid to those atoms.", "Electrons between the atoms, as in an electride, count as an atom's unless the density has a maximum there."], "structure": {"cell": {"a": 24.3, "b": 4.03, "c": 5.435, "beta": 102.12}, "sites": [["Pd", "2a", 0, 0, 0], ["Pd", "4i", 0.113, 0, 0.6212], ["Pd", "4i", 0.2131, 0, 0.092], ["Pd", "4i", 0.2242, 0, 0.6089], ["Pd", "4i", 0.3402, 0, 0.6762], ["Pd", "4i", 0.4304, 0, 0.13], ["Pd", "4i", 0.4545, 0, 0.653], ["Al", "2c", 0, 0, 0.5], ["Al", "4i", 0.1062, 0, 0.1372], ["Al", "4i", 0.3242, 0, 0.1863]], "relaxed_in": "r²SCAN", "starting_structure": "a guess, made by putting other elements into another crystal's structure, and relaxing or resizing it with learned potentials"}, "values": {"mean_charges_e": {"Pd": -0.73, "Al": 1.9}, "charges_of_unlike_sites_e": {"Pd1": -0.81, "Pd2": -0.85, "Pd3": -0.84, "Pd4": -0.36, "Pd5": -0.83, "Pd6": -0.77, "Pd7": -0.69, "Al1": 1.88, "Al2": 1.93, "Al3": 1.87}, "mean_basin_volumes_Å3": {"Pd": 17.6, "Al": 6.3}}, "ground_state": {"method": "r²SCAN", "program": "our DFT code", "energy_above_hull_meV_per_atom": 0, "magnetic_order": "none"}, "run_times": {"this_property": ["Our DFT code, r²SCAN single point with Bader charges (18 atoms, 405 k-points): 34 s on 16 vCPUs (AMD EPYC)."]}}